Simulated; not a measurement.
{"subject": "Segregation of Ar to the Σ9 (221)[1-10] symmetric tilt boundary of Mo (bcc)", "series": ["Guests at the Σ9 (221)[1-10] symmetric tilt boundary of Mo (bcc), in which the guest changes", "Ar at the grain boundaries of Mo (bcc), in which the boundary changes", "Ar at the Σ9 (221)[1-10] symmetric tilt boundary of bcc metals, in which the host changes"], "method": "Plane-wave PAW r²SCAN, at a cutoff of 450 eV, with no spin–orbit coupling, zero-point energy or entropy. The periodic cell has 144 sites and one guest for every 0.89 nm² of the boundary, 9.5 Å from its images. Its size is fixed, and its second boundary, whose atoms are held, is 12.9 Å away. The learned potential PET-MAD proposed forms at the boundary from 78 starts. r²SCAN relaxed 6 of those forms, mostly the likeliest to be lowest. The perfect crystal, in a cell of 128 sites, was searched likewise. The starts had the guest both on sites and in holes, and an atom that it replaces goes to the perfect crystal. A guest beside a vacancy wasn't tried, and a large one may lie lower there. Relaxations ran to 0.015 eV/Å, looser than the program's default, on 4 k-points with a Gaussian smearing of 0.25 eV. Each energy is a single point on 26 k-points, at a smearing of 0.15 eV, with a search for lower electronic states, extrapolated to no smearing. In those the program solves a few k-points and interpolates to the rest, which isn't its default, and the search's trials take a coarser mesh. The other cells' meshes are about as dense. The other methods are such single points on r²SCAN's lowest structures, scaled to their own volume of Mo: PBEsol (330 eV, lengths × 0.9932) and RPBE (330 eV, lengths × 1.008). Neighbours are an element's atoms up to 1.25 times as far as its nearest. A segregation energy is a form's energy less that of the guest's lowest form in the perfect crystal, so a negative one means that the boundary binds it. Whether the guest would dissolve or precipitate isn't tested.", "known_errors": "In our tests on 14 cases in metals, twice the area moved the lowest segregation energy by 0.04 eV on average (6% of the mean size, and at most 0.20 eV), and the change in the work of separation by 0.05 eV on average (5% of the mean size, and at most 0.39 eV). Harder searches on other potentials found a form over 0.05 eV lower, in the bulk or at the boundary, in none of 40 random cases, and on the faces in 1 of 40.", "lab_check": "This sort missed its lab check, of segregation energies in metals. Differences between guests' enthalpies in one metal were off by 0.43 eV, or 139% of their measured size. The median of three of our higher-energy boundaries stood for a polycrystal. Ours is the lowest site's energy at 0 K, while a measurement is made hot, and averages over many sites.", "clean_boundary": {"method": "r²SCAN", "crystal": "bcc", "sigma": 9, "disorientation_deg": 38.94, "energy_J_m2": 2.258, "excess_volume_A": 0.25, "work_of_separation_J_m2": 4.32, "roomiest_hole_radius_A": 2.11, "roomiest_hole_radius_in_the_bulk_A": 1.76, "repeat_in_coincidence_cells": 1, "found_by": "A search of 2,427 trials on interatomic potentials, ranked by the learned PET-MAD, varied the grains' slide, the boundary's number of atoms and its repeat, at the crystal's composition. r²SCAN relaxed the lowest candidates, and this is the lowest of those that ended soundly, or the simplest that ties with it. Another form lies within 3% of its energy."}, "in_the_perfect_crystal": [{"form": "in place of Mo", "r²SCAN": {"site_without_the_guest": {"neighbours": "14 Mo at a mean 2.91 Å", "Voronoi_volume_A3": 15.6}, "guest_to_neighbours_A": {"Mo": [2.77, 2.77, 2.77, 2.77, 2.78, 2.78, 2.78, 2.78, 3.2, 3.2, 3.2, 3.2, 3.2, 3.2]}, "guest_Voronoi_volume_A3": 16.4, "largest_move_of_the_host_A": 0.05, "guest_Bader_charge_e": -0.3}}], "at_the_boundary": [{"form": "in place of Mo, 1.0 Å from the plane (the roomiest site)", "such_places_per_nm2": 3.36, "r²SCAN": {"site_without_the_guest": {"neighbours": "13 Mo at a mean 3.01 Å", "Voronoi_volume_A3": 18.6}, "guest_off_that_site_A": 0.52, "guest_to_neighbours_A": {"Mo": [2.82, 2.83, 2.91, 2.91, 3.0, 3.0, 3.15, 3.27, 3.34, 3.38, 3.39, 3.42, 3.53]}, "guest_Voronoi_volume_A3": 20.8, "largest_move_of_the_host_A": 0.26, "guest_Bader_charge_e": -0.19, "segregation_energy_eV": -2.85}}, {"form": "in place of Mo, 1.8 Å from the plane", "such_places_per_nm2": 3.36, "r²SCAN": {"site_without_the_guest": {"neighbours": "7 Mo at a mean 2.68 Å", "Voronoi_volume_A3": 16.2}, "guest_off_that_site_A": 0.5, "guest_to_neighbours_A": {"Mo": [2.36, 2.53, 2.53, 2.73, 2.74]}, "guest_Voronoi_volume_A3": 17.9, "largest_move_of_the_host_A": 0.51, "guest_Bader_charge_e": -0.29, "segregation_energy_eV": -2.1}}, {"form": "in place of Mo, 0.2 Å from the plane (the tightest site)", "such_places_per_nm2": 3.36, "r²SCAN": {"site_without_the_guest": {"neighbours": "10 Mo at a mean 2.74 Å", "Voronoi_volume_A3": 14.9}, "guest_off_that_site_A": 1.16, "guest_to_neighbours_A": {"Mo": [2.35, 2.5, 2.55, 2.55, 2.6]}, "guest_Voronoi_volume_A3": 17.7, "largest_move_of_the_host_A": 0.49, "guest_Bader_charge_e": -0.32, "segregation_energy_eV": -1.97}}, {"form": "in place of Mo, 1.6 Å from the plane", "such_places_per_nm2": 3.36, "r²SCAN": {"site_without_the_guest": {"neighbours": "11 Mo at a mean 2.80 Å", "Voronoi_volume_A3": 15.4}, "guest_off_that_site_A": 1.16, "guest_to_neighbours_A": {"Mo": [2.55, 2.59, 2.61, 2.63, 2.68, 3.0, 3.1]}, "guest_Voronoi_volume_A3": 18.4, "largest_move_of_the_host_A": 1.27, "guest_Bader_charge_e": -0.27, "segregation_energy_eV": -1.87}}, {"form": "near a site of Mo, whose atom it has pushed into a hole, 1.5 Å from the plane", "such_places_per_nm2": 3.36, "r²SCAN": {"site_without_the_guest": {"neighbours": "13 Mo at a mean 3.01 Å", "Voronoi_volume_A3": 18.6}, "guest_off_that_site_A": 0.98, "guest_to_neighbours_A": {"Mo": [2.34, 2.47, 2.5, 2.51, 2.52]}, "guest_Voronoi_volume_A3": 16.4, "largest_move_of_the_host_but_for_the_pushed_atom_A": 0.27, "guest_Bader_charge_e": -0.34, "segregation_energy_eV": -1.56}}, {"form": "in place of Mo, 2.0 Å from the plane", "such_places_per_nm2": 3.36, "r²SCAN": {"site_without_the_guest": {"neighbours": "13 Mo at a mean 2.90 Å", "Voronoi_volume_A3": 16.6}, "guest_off_that_site_A": 0.69, "guest_to_neighbours_A": {"Mo": [2.74, 2.74, 2.94, 2.96, 2.96, 2.99, 2.99, 3.29, 3.3, 3.3, 3.41]}, "guest_Voronoi_volume_A3": 20.4, "largest_move_of_the_host_A": 0.82, "guest_Bader_charge_e": -0.2, "segregation_energy_eV": -1.56}}], "lowest_form": {"segregation_energy_eV": {"r²SCAN": -2.85, "PBEsol": -2.26, "RPBE": -2.58}, "agreement": "The methods agree on the sign. In r²SCAN, PBEsol and RPBE the boundary binds the guest. They span 0.59 eV, or 21% of the largest."}, "cohesion": {"method": "The cell is parted at the weakest cut that was found for the clean boundary (others may be as weak) by 13 Å of vacuum, with a dipole correction, and relaxed. The change in the work of separation is the guest's energy on the faces less that in its lowest form at the boundary (Rice and Wang's measure), so a positive one strengthens it and a negative one embrittles it. This is ideal brittle parting, with no plasticity, and it matters only as far as the guest gathers there. r²SCAN relaxed 6 of the potential's forms on the faces. Some places that would also draw an added Mo atom out of the perfect crystal aren't counted for an added guest.", "lab_check": "This sort passed its lab check, of the sign of a guest's effect on cohesion in metals. Most of those measurements are loose, and the size of the change is unchecked.", "with_the_guest_in_its_lowest_form_on_or_just_under_either_face": {"form": "added, 3.1 Å beyond the outermost plane of a face", "r²SCAN": {"guest_to_neighbours_A": {"Mo": [3.19]}, "largest_move_of_the_host_A": 0.02, "guest_Bader_charge_e": -0.02, "change_in_work_function_eV": -0.21, "segregation_energy_eV": -8.59}, "change_in_work_of_separation_eV_per_guest": {"r²SCAN": -5.74, "PBEsol": -5.62, "RPBE": -5.81}, "at_this_coverage": {"r²SCAN": {"J_m2": -1.03, "percent_of_the_clean_work": -23.8}}, "agreement": "The methods agree on the sign. In r²SCAN, PBEsol and RPBE it lowers the work of separation of the boundary. They span 0.19 eV, or 3% of the largest."}, "with_the_guest_left_where_that_cut_finds_it": {"form": "2.7 Å beyond the outermost plane of a face, with one Mo site left empty 3.6 Å away", "r²SCAN": {"site_without_the_guest": {"neighbours": "10 Mo at a mean 2.84 Å"}, "guest_off_that_site_A": 3.62, "guest_to_neighbours_A": {"Mo": [4.32, 4.32, 4.35, 4.79, 4.82, 4.86, 4.88, 5.2]}, "largest_move_of_the_host_A": 0.09, "guest_Bader_charge_e": -0.03, "change_in_work_function_eV": -0.14, "segregation_energy_eV": -7.27}, "change_in_work_of_separation_eV_per_guest": {"r²SCAN": -4.42, "PBEsol": -4.26, "RPBE": -4.71}, "at_this_coverage": {"r²SCAN": {"J_m2": -0.79, "percent_of_the_clean_work": -18.3}}, "agreement": "The methods agree on the sign. In r²SCAN, PBEsol and RPBE it lowers the work of this parting, which isn't the easiest. They span 0.45 eV, or 10% of the largest."}}, "structure": {"about": "The lowest form at the boundary, relaxed in r²SCAN, in Å, from the guest outwards. The boundary is normal to z.", "cell": [[6.684, 6.684, 0.0], [-6.684, 6.684, 0.0], [0.0, 0.0, 25.712]], "atoms": "Ar 0.00 0.00 0.00; Mo -2.27 1.00 -1.35; Mo 2.27 1.00 -1.35; Mo 2.30 1.14 1.37; Mo -2.30 1.14 1.37; Mo 2.30 -1.93 0.02; Mo -2.30 -1.93 0.02; Mo 0.00 2.58 -1.81; Mo 0.00 2.70 1.86; Mo 0.00 0.31 -3.33; Mo 0.00 -3.38 0.02; Mo 0.00 0.47 3.36; Mo 0.00 -2.48 2.36; Mo 0.00 -2.64 -2.33; Mo -2.22 -1.04 2.79; Mo 2.23 -1.04 2.79; Mo -2.23 -1.20 -2.76; Mo 2.23 -1.20 -2.76; Mo 2.16 3.36 0.00; Mo -2.17 3.36 0.00; Mo 4.45 -0.29 0.54; Mo -4.45 -0.29 0.54; Mo -2.24 1.76 -3.82; Mo 2.24 1.76 -3.82; Mo -2.24 1.93 3.89; Mo 2.24 1.93 3.89; Mo 0.00 4.93 0.03; Mo 2.26 -4.03 1.77; Mo -2.26 -4.03 1.77; Mo -2.26 -4.24 -1.67; Mo 2.26 -4.24 -1.67; Mo -2.22 4.08 -2.33; Mo 2.23 4.08 -2.33; Mo 0.00 -1.76 4.91; Mo 0.00 -1.94 -4.86; Mo 2.21 4.22 2.34; Mo -2.21 4.22 2.34; Mo 0.00 3.26 -4.35; Mo -4.47 0.30 -3.25; Mo 4.47 0.30 -3.26; Mo 0.00 3.44 4.40; Mo -4.48 0.46 3.33; Mo 4.48 0.46 3.33; Mo 0.00 -5.57 1.31; Mo 0.00 -5.70 -1.31; Mo -2.24 -0.47 -5.39; Mo 2.24 -0.47 -5.39; Mo -2.24 -0.27 5.43; Mo 2.24 -0.27 5.43; Mo 2.24 -3.25 4.39; Mo -2.24 -3.25 4.39; Mo -2.23 -3.44 -4.33; Mo 2.23 -3.44 -4.33; Mo 0.00 1.02 -5.89; Mo 0.00 1.21 5.94; Mo 0.00 -4.73 3.86; Mo 0.00 5.52 -2.76; Mo 0.00 -4.91 -3.80; Mo 0.00 5.66 2.79; Mo -4.46 -1.76 4.90; Mo 4.46 -1.76 4.90; Mo -4.45 -1.94 -4.86; Mo 4.46 -1.94 -4.86; Mo -2.23 2.51 -6.43; Mo 2.23 2.51 -6.43; Mo -2.23 2.71 6.49; Mo 2.23 2.71 6.49; Mo -4.46 1.02 -5.89; Mo 4.46 1.02 -5.89; Mo -4.47 1.21 5.95; Mo 4.47 1.22 5.95; Mo 0.00 -1.21 -7.47; Mo 0.00 -1.00 7.52; Mo 0.00 -3.97 6.48; Mo 0.00 -4.17 -6.42; Mo -2.23 -2.49 7.01; Mo 2.23 -2.49 7.01; Mo 2.23 -2.69 -6.95; Mo -2.23 -2.69 -6.95; Mo 0.00 4.00 -6.95; Mo 0.00 4.19 7.00; Mo 0.00 6.22 -5.38; Mo -2.23 0.28 -7.99; Mo 2.23 0.28 -7.99; Mo -2.23 0.48 8.03; Mo 2.23 0.48 8.03; Mo 0.00 6.41 5.44; Mo 0.00 1.76 -8.52; Mo -4.46 -1.21 -7.47; Mo 4.46 -1.21 -7.47; Mo 4.45 -1.00 7.52; Mo -4.45 -0.99 7.52; Mo 0.00 1.98 8.59; Mo 0.00 -3.22 9.09; Mo 0.00 -3.42 -9.02; Mo -4.46 1.77 -8.51; Mo 4.46 1.77 -8.51; Mo 2.23 3.27 -9.02; Mo -2.23 3.27 -9.02; Mo -4.46 1.98 8.58; Mo 4.46 1.98 8.58; Mo -2.23 3.46 9.09; Mo 2.23 3.46 9.09; Mo 2.23 -1.95 -9.58; Mo -2.23 -1.95 -9.58; Mo -2.23 -1.74 9.66; Mo 2.23 -1.74 9.66; Mo 0.00 -0.26 10.13; Mo 0.00 -0.47 -10.13; Mo 0.00 -6.20 8.04; Mo 0.00 -6.40 -8.00; Mo 0.00 4.73 -9.58; Mo -2.23 0.97 -10.54; Mo 2.23 0.97 -10.54; Mo -2.23 1.18 10.54; Mo 2.23 1.18 10.54; Mo 0.00 4.95 9.65; Mo -4.45 -0.25 10.13; Mo 4.46 -0.25 10.14; Mo -4.45 -0.47 -10.13; Mo 4.46 -0.47 -10.13; Mo 0.00 2.54 -11.10; Mo 0.00 2.79 11.25; Mo 0.00 -2.41 11.55; Mo 0.00 -2.64 -11.59; Mo 0.00 -5.51 10.54; Mo 0.00 -5.71 -10.54; Mo -2.23 -4.15 -11.10; Mo 2.23 -4.14 -11.10; Mo -2.23 -3.89 11.25; Mo 2.23 -3.89 11.25; Mo -2.23 4.05 -11.59; Mo 2.23 4.05 -11.59; Mo -2.23 4.27 11.55; Mo 2.23 4.27 11.55; Mo -2.23 -1.23 -12.40; Mo 2.23 -1.23 -12.40; Mo 0.00 0.28 -12.82; Mo -2.23 1.80 -12.85; Mo 2.23 1.80 -12.85; Mo 0.00 5.45 -12.40; Mo -4.45 0.28 -12.82; Mo 4.46 0.28 -12.82; Mo 0.00 -4.89 -12.85"}, "run_times": ["relaxations with the learned potential PET-MAD, which propose the guest's sites, 3 runs (128 to 144 atoms): 139 to 257 s each on 16 vCPUs (AMD EPYC, Intel Xeon).", "r²SCAN relaxation, 16 runs (128 to 145 atoms): 177 to 1,415 s each on 8 vCPUs (AMD EPYC, AMD EPYC 9755, Intel Xeon).", "r²SCAN single point, with a search for lower electronic states, in the DFT code, 8 runs (128 to 145 atoms): 340 to 2,932 s each on 16 vCPUs (AMD EPYC, AMD EPYC 9755, Intel Xeon 6975P-C, Intel Xeon Platinum 8259CL).", "r²SCAN single point, with a search for lower electronic states, in the DFT code, 4 runs (128 to 145 atoms): 34 to 75 s each on one H100.", "PBEsol stresses of the perfect crystal, for its lattice, in the DFT code (1 atoms): 5 s on 16 vCPUs (AMD EPYC).", "PBEsol single point, with a search for lower electronic states, in the DFT code (128 atoms): 483 s on 16 vCPUs (Intel Xeon Platinum 8488C).", "PBEsol single point, with a search for lower electronic states, in the DFT code, 3 runs (128 to 144 atoms): 20 to 27 s each on one H200.", "RPBE stresses of the perfect crystal, for its lattice, in the DFT code (1 atoms): 4 s on 16 vCPUs (AMD EPYC).", "RPBE single point, with a search for lower electronic states, in the DFT code (128 atoms): 163 s on 16 vCPUs (AMD EPYC).", "RPBE single point, with a search for lower electronic states, in the DFT code, 4 runs (128 to 145 atoms): 17 to 44 s each on one H100.", "PBEsol single point, with a search for lower electronic states, in the DFT code, 3 runs (144 to 145 atoms): 25 to 33 s each on one H100.", "RPBE single point, with a search for lower electronic states, in the DFT code, 2 runs (144 atoms): 21 to 29 s each on one H200.", "r²SCAN relaxation, in which at least one calculation stopped for want of memory: 480 s on 8 vCPUs (AMD EPYC).", "r²SCAN relaxation (144 atoms): 19 s on one H200.", "r²SCAN relaxation, 8 runs (144 to 145 atoms): 18 to 56 s each on one H100.", "r²SCAN single point, with a search for lower electronic states, in the DFT code (144 atoms): 61 s on one H200."]}